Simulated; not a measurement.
{"series": "P in place of Ta at the dislocations of Ta", "what_changes": "the dislocation", "about": "These values are gathered from the members' own records, and the series may have further members that aren't given here. A pair of members is compared in the methods that have both. The methods disagree on it if two put it in opposite orders, each by more than any stated margin, and it's otherwise too close to tell if one is within that margin. Signs are counted likewise. A percentage is null where the mean size is within the margin. Agreement between methods doesn't show that they're right.", "quantities": [{"quantity": "the binding energy at the best place found, in eV (positive for attraction)", "methods_and_checks": ["Plane-wave PAW DFT, on periodic arrays of dislocations 1 to 4 nm apart. PBEsol relaxed the structures, or RPBE those of Fe, Co and Ni, and the other methods are single points. This kind of calculation narrowly missed its check against measurements. r²SCAN gave 9 of 13 bindings within a factor of 1.5 (median error 18%), while H in Al, N in Fe, O in Ta and Ag in Al were 36 to 70% too weak. Differences between like cases had 13 of 16 signs right, but a median error of 53%, where 50% was allowed. That covers only the hosts Al, Fe, Ni, Cu, Ag, Ta and W."], "members": [{"member": "1/2⟨111⟩ 71° mixed dislocation", "PBEsol": 1.64, "r²SCAN": 1.7, "RPBE": 1.62}, {"member": "1/2⟨111⟩ edge dislocation", "PBEsol": 1.47, "r²SCAN": 1.46, "RPBE": 1.4}, {"member": "1/2⟨111⟩ screw dislocation", "PBEsol": 0.87, "r²SCAN": 0.9, "RPBE": 0.89}, {"member": "⟨100⟩ edge dislocation", "PBEsol": 2.98, "r²SCAN": 3.07, "RPBE": 2.88}], "agreement": {"margin": 0.03, "all methods": {"on_each_member's_sign": {"agree": 4, "disagree": 0}, "on_each_pair's_order": {"agree": 6, "disagree": 0}}, "r²SCAN against PBEsol": {"on_each_member's_sign": {"agree": 4, "disagree": 0}, "on_each_pair's_order": {"agree": 6, "disagree": 0}, "mean_difference": 0.0425, "mean_absolute_difference_as_percent_of_the_mean_size": 2.7, "mean_absolute_difference_in_changes_between_members_as_percent_of_their_mean_size": 5.1}, "RPBE against PBEsol": {"on_each_member's_sign": {"agree": 4, "disagree": 0}, "on_each_pair's_order": {"agree": 6, "disagree": 0}, "mean_difference": -0.0425, "mean_absolute_difference_as_percent_of_the_mean_size": 3.0, "mean_absolute_difference_in_changes_between_members_as_percent_of_their_mean_size": 6.3}}}]}